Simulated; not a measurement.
{"series": "Adsorption of the compounds MCp2 on GaN(0001), with OH on three in four of the top Ga atoms and H₂O on the rest", "what_changes": "the central atom M", "about": "These values are gathered from the members' own records, and the series may have further members that aren't given here. A pair of members is compared in the methods that have both. The methods disagree on it if two put it in opposite orders, each by more than any stated margin, and it's otherwise too close to tell if one is within that margin. Signs are counted likewise. A percentage is null where the mean size is within the margin. Agreement between methods doesn't show that they're right.", "quantities": [{"quantity": "adsorption energy, in eV", "methods_and_checks": ["Plane-wave PAW DFT, with one adsorbate in a periodic slab's cell. A learned potential proposed the poses, r²SCAN+rVV10 relaxed the best, and the other functionals took its lowest structure, which they relaxed again on metals and left as it was elsewhere, so another form may be lower in them. Each value is for the lowest structure found in which the adsorbate stays whole, counted from the clean slab and the free adsorbate, and is negative for binding. A member that reacted in every start, or in effect in its lowest structure, is missing. Reactions weren't searched for and no barrier was calculated, so a member with no remark on a lower product may be only metastable too. Members can also differ in their cell, as each one's coverage shows, and unlike surfaces in their slab's thickness and in how fully they're ended."], "members": [{"member": "MgCp2", "note": "1.0 per nm²; Mg bonded to the surface's O at 2.04 Å, with 7 Mg–C bonds much stretched, with 2 O–H bonds of the slab opened; counted from a metastable form of the clean slab; its class is unchecked against measurements; its own record has a doubt", "r²SCAN+rVV10": -0.95, "rev-vdW-DF2": -0.8, "RPBE-D3": -1.02, "HSE06-D3": -1.08}, {"member": "CoCp2", "note": "1.0 per nm²; no bond to the surface; counted from a metastable form of the clean slab; its class is unchecked against measurements; its own record has a doubt", "r²SCAN+rVV10": -0.61, "rev-vdW-DF2": -0.63, "RPBE-D3": -0.66, "HSE06-D3": -0.52}, {"member": "RuCp2", "note": "1.0 per nm²; no bond to the surface; counted from a metastable form of the clean slab; its class is unchecked against measurements", "r²SCAN+rVV10": -0.58, "rev-vdW-DF2": -0.46, "RPBE-D3": -0.54, "HSE06-D3": -0.61, "ωB97M-V": -0.61}], "agreement": {"margin": 0.05, "all methods": {"on_each_member's_sign": {"agree": 3, "disagree": 0}, "on_each_pair's_order": {"agree": 2, "disagree": 1}}, "rev-vdW-DF2 against r²SCAN+rVV10": {"on_each_member's_sign": {"agree": 3, "disagree": 0}, "on_each_pair's_order": {"agree": 2, "disagree": 0, "too_close_to_tell": 1}, "mean_difference": 0.0833, "mean_absolute_difference_as_percent_of_the_mean_size": 13.6, "mean_absolute_difference_in_changes_between_members_as_percent_of_their_mean_size": 45.9}, "RPBE-D3 against r²SCAN+rVV10": {"on_each_member's_sign": {"agree": 3, "disagree": 0}, "on_each_pair's_order": {"agree": 2, "disagree": 0, "too_close_to_tell": 1}, "mean_difference": -0.0267, "mean_absolute_difference_as_percent_of_the_mean_size": 7.5, "mean_absolute_difference_in_changes_between_members_as_percent_of_their_mean_size": 29.7}, "HSE06-D3 against r²SCAN+rVV10": {"on_each_member's_sign": {"agree": 3, "disagree": 0}, "on_each_pair's_order": {"agree": 2, "disagree": 0, "too_close_to_tell": 1}, "mean_difference": -0.0233, "mean_absolute_difference_as_percent_of_the_mean_size": 11.7, "mean_absolute_difference_in_changes_between_members_as_percent_of_their_mean_size": 59.5}}}]}